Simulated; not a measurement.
{"property": "local vibrational modes of a defect", "host": "rock-salt MgO", "formula": "MgO", "defect": "C on a site of O", "symbol": "C_O", "charge": "-2", "space_group_of_the_host": "Fm-3m", "series": ["Local modes of an atom on a site of O in rock-salt MgO", "Local modes of C_O in rock-salt MgO, by charge", "Local modes of C_O(-2) across hosts"], "method": "Every value is calculated by DFT, and not measured, in the plane-wave PAW program VASP 6.6.1, and is in the meta-GGA r²SCAN unless it's under another method's name. The cell has 78 sites, on the lattice of r²SCAN in our DFT code, with one mean-value k-point, a cutoff of 500 eV and the PAW files C_GW_new, Mg and O_GW_new. Its charge has a uniform background, and its forces no correction for that. Each run began with a rough one in PBEsol, from neutral atoms, whose mismatch in charge can set off a BRMIX warning there. The form and spin that it starts from were the lowest at this charge in HSE06, in a search of many sites, shapes and spins in our DFT code, in which this charge is stable for some Fermi levels. That leaves out states whose carrier spreads into the host's bands. Such a search misses a lower form in about 4% of cases. r²SCAN relaxed that start, and moved the light atom (C#1) by ±0.02 Å along three axes. The other force constants began as the perfect supercell's in r²SCAN, with guessed springs for new bonds. Those that a local mode needs were then calculated, by further moves along it, until at least 95% of it lay along calculated moves. That analysis is by our own code. To compare methods, the screened hybrid HSE06 and the GGAs PBEsol and RPBE were each set to relax the defect in that cell, and to move it there along the highest of those modes, up to three (only the highest of a degenerate set), allowing for a small change in their shape. All keep that one lattice. Each method's own would change its values. There is no dispersion term, spin–orbit coupling, temperature or zero-point expansion of the lattice.", "lab_check": "For modes of heavier atoms, r²SCAN passed a check against 45 measured lines in semiconductors, with none in an oxide. It found no mode for one. Its harmonic values of the rest were 2.0% off on average and 9% at worst, and its changes between defects in one host were 8% off, with the right sign in 269 of the 270 that were over 3%. HSE06 was about 2% off, and PBEsol and RPBE 3 to 4% too low. Over both H and heavier atoms, 45 isotope shifts were 4.6% off. Most of the measured lines were read in abstracts, reviews and tables, and no mode in a gap of the host's bands was among them.", "known_error": "In 95 defects in oxides, nitrides and other crystals with wide gaps, a cell of about twice this size changed local modes by 0.5% on average and 2.6% at most, but for one that relaxed otherwise. A 2×2×2 k-mesh changed those of about 120 defects by 0.2% on average and 3% at most. Harder PAW files at 950 eV changed 115 defects' modes by 0.5% on average and 7% at most. Moving every atom changed three defects' by at most 0.2%. A mode near a band's edge can count as local in one cell and not in another, and one can be missed if it's weakly localised, above all in a gap, or if it lies mostly on a displaced neighbour. Under 1,000 cm⁻¹ HSE06's values, which come from its forces, are now and then rough. ", "definitions": "A local mode here lies outside the perfect crystal's phonon bands (over 1% above their top, or in a gap and 2.5% clear of them), and has at least 30% of its kinetic energy on the light atoms and their neighbours. The defect's other atoms may have modes of their own, which are given apart, and only where they were calculated and lie over 2% above the bands. The point group is that of the atoms within about 3 Å of the defect, to 0.05 Å. Modes that it makes degenerate are given as one, at their mean, since the cell's shape and its k-points can split them, and can lower the point group too. Wavenumbers are harmonic unless they're called anharmonic, and are for each element's commonest isotope. Whether a mode shows in infrared absorption or Raman scattering isn't calculated. A light atom's force constants and own wavenumbers are with every other atom held, along its three principal axes, and aren't lines of a spectrum. Its quartiles are those of the wavenumbers among which its kinetic energy along that axis is shared once all atoms move. Inside the host's bands these are rough, since they rest mostly on the perfect crystal's force constants, and are no sharp lines. A small v is a vacancy.", "structure_in_r²SCAN": {"shape": "One C lies on a 6-fold site of O, with 6 Mg at 2.06 Å.", "point_group": "Oh", "atoms_Å": {"C#1": "0.000 0.000 0.000", "Mg#2": "0.000 -2.056 0.000", "Mg#3": "0.000 0.000 2.056", "Mg#4": "0.000 2.056 0.000", "Mg#5": "-2.056 0.001 0.000", "Mg#6": "2.056 -0.001 0.000", "Mg#7": "0.000 0.000 -2.056"}, "largest_force_left_eV/Å": 0.001}, "electrons_in_r²SCAN": {"net_spin_μB": 0, "least_gap_within_one_spin_at_the_k_point_eV": 3.1, "energies_of_other_net_spins_above_it_unrelaxed_eV": {"2 μB": 3.52}}, "top_of_the_host's_phonon_bands_in_r²SCAN": "703 cm⁻¹, from the force constants of a perfect cell of 160 sites. Those lack the long-range field of the longest longitudinal optical waves, which may lie higher, or in a gap. Without that field a gap among the optical bands can also close, and a mode in it then isn't listed.", "local_modes": [{"r²SCAN_wavenumber_cm⁻¹": 787, "degeneracy": 3, "split_in_this_cell_into_cm⁻¹": [788, 787, 786], "lies": "12% above the host's phonon bands", "shares_of_its_kinetic_energy": {"C#1": 0.79, "Mg#2": 0.02, "Mg#3": 0.02, "Mg#4": 0.02, "Mg#5": 0.02, "Mg#6": 0.02, "Mg#7": 0.02}, "isotopes_in_r²SCAN": [{"change": "¹³C in place of ¹²C at C#1", "wavenumber_cm⁻¹": 763, "shift_cm⁻¹": -23.9}], "by_method_cm⁻¹": {"r²SCAN": 788, "HSE06": 786, "PBEsol": 768, "RPBE": 782}, "methods'_range_as_%_of_their_mean": 2.6}], "light_atoms_in_r²SCAN": [{"atom": "C#1", "neighbours_Å": {"Mg#7": 2.056, "Mg#6": 2.056, "Mg#3": 2.056, "Mg#5": 2.056, "Mg#4": 2.056, "Mg#2": 2.056}, "principal_axes": [{"axis": "0.01 0.03 1.00", "force_constant_eV/Å²": 23.1, "own_wavenumber_cm⁻¹": 724, "quartiles_cm⁻¹": [790, 790, 790]}, {"axis": "0.80 -0.60 0.01", "force_constant_eV/Å²": 23.1, "own_wavenumber_cm⁻¹": 723, "quartiles_cm⁻¹": [790, 790, 790]}, {"axis": "0.60 0.80 -0.03", "force_constant_eV/Å²": 23.0, "own_wavenumber_cm⁻¹": 723, "quartiles_cm⁻¹": [790, 790, 790]}]}], "bonds_by_method_Å": {"mean from C#1 to Mg#7, Mg#6, Mg#3, Mg#5, Mg#4 and Mg#2": {"r²SCAN": 2.056, "HSE06": 2.056, "PBEsol": 2.058, "RPBE": 2.054}}, "host_crystal": {"primitive_cell_Å": ["2.1019 -2.1019 0.0000", "-2.1019 0.0000 -2.1019", "2.1019 2.1019 0.0000"], "supercell_matrices": {"78 sites": [[-1, 3, 1], [1, 3, 4], [4, 3, 2]]}}, "run_times": ["r²SCAN relaxation, force constants and local modes, in VASP, in the small cell (78 atoms): 1,148 s on 16 vCPUs (AMD EPYC).", "HSE06 relaxation and displacements, in VASP, in the small cell (78 atoms): 301 s on 32 vCPUs (Intel Xeon).", "PBEsol relaxation and displacements, in VASP, in the small cell (78 atoms): 154 s on 16 vCPUs (AMD EPYC).", "RPBE relaxation and displacements, in VASP, in the small cell (78 atoms): 150 s on 16 vCPUs (AMD EPYC).", "r²SCAN single point at another spin, in VASP, in the small cell (78 atoms): 62 s on 16 vCPUs (AMD EPYC)."]}